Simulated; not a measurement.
{"material": "R32 Ni₃S₂(10-11) on Pnma Sb₂S₃(100)", "family": "metals on semiconductors and insulators", "design": {"substrate": "Sb2S3", "film": "Ni3S2", "fit": 1}, "method": "One abrupt interface between two stoichiometric slabs in vacuum, at 0 K, with the film strained to the substrate. Indices are on the axes of each space group's standard setting. Each crystal was relaxed beforehand in r²SCAN+rVV10 in VASP. The learned potential PET-MAD ranked its faces and endings, and with D3 chose the arrangement, and but for magnetic metals and some other magnets set the film's thinning and inner displacements and each slab's far face, which DFT holds as they are. r²SCAN+rVV10 in our DFT code (PAW, 480 eV, dipole correction) relaxed up to 6 Å on each side of the interface, and the same atoms of each slab alone, for up to three pairs of endings. The values are those of the pair with the highest work of separation less the cost of its two cuts, which is the potential's less what the bare slabs gain in DFT. Band edges are those of the unstrained bulk crystals in HSE06, plus any spin–orbit shift from r²SCAN in VASP, lined up by the atoms' potentials in each slab's middle, and followed to the interface along any field there.", "check_against_measurements": {"summary": "The barriers were compared with published measurements on 249 pairs, whatever face was measured and with a pair's two barriers related by its measured gap, and were 0.45 eV off for electrons and 0.53 for holes (root mean square), with the largest misses on wide gaps. Their differences between two substrates under one metal beat predicting none, though for electrons only narrowly without the gaps of over 5 eV, but those between two metals on one substrate didn't: they were 0.44 eV off against 0.38, though 70% of those measured at 0.2 eV or more had the right sign. The works were compared with those of 62 pairs, mostly from liquid drops on ceramics or glass and then raised by 28% (the median by which the solid metals' calculated surface energies exceed their liquids' measured surface tensions), and were 0.76 J/m² too high on average, most of all on nitrides, SiC and diamond, and their differences were worse than predicting none (1.04 against 0.54 J/m²). The dipole is unchecked. Where two metals' barriers were calculated to differ by 0.65 eV or more, the measured difference was typically a third of that, so a ranking of metals is the calculation's, and may not hold in real contacts. The 25 electron barriers that were calculated at 0.6 eV or less, with 1.5 eV or more for holes, were 0.5 eV too low on average. About a fifth of the library was added after this comparison: most of its magnets, ordered alloys and semimetals, every crystal of over 24 atoms, and those with Pr, Nd or a noble gas. Eleven electron barriers with those metals, seven of them Cr's, were then 0.77 eV off, or 0.43 without Cr on BN, which was 2.2 eV too low. Three more were stopped unfinished.", "properties": {"electron barrier": {"bar": "missed, with an error in a change of substrate of 0.63 eV, against a bar of 0.40 and 1.31 for predicting no change", "least_change_taken_as_resolved": "0.65 eV"}, "hole barrier": {"bar": "missed, with an error in a change of substrate of 0.80 eV, against a bar of 0.40 and 1.71 for predicting no change", "least_change_taken_as_resolved": "0.8 eV"}}, "failed": {"a barrier's change between two metals on one substrate": "an error of 0.44 eV, against a bar of 0.40 and 0.38 for predicting no change", "work of separation": "an error in a change of 1.04 J/m², against a bar of 0.45 and 0.54 for predicting no change"}}, "known_limit": "Against measurements of liquid metals on crystals with a gap, this method's works of separation did worse than predicting no change. They are those of ideal, clean faces, and can be many times the measured ones, above all on diamond, SiC and nitrides.", "warnings": ["Nothing tests whether the two crystals would react, or whether this interface could be grown. Other faces, endings or oxygen contents can give very different values."], "substrate": {"formula": "Sb2S3", "space_group": "Pnma", "lattice_lengths_A": [11.443, 3.839, 11.22], "face": "(100)", "cells_in_the_ending": 1, "outer_planes_before_relaxing": "S, SbS at 0.8 Å, SbS at 1.9 Å, SbS at 2.8 Å", "hse06_gap_eV": 1.78, "r2scan_rvv10_gap_without_spin_orbit_coupling_eV": 1.47, "spin_orbit_coupling_included": true, "bare_ionisation_energy_eV": 5.79, "bare_electron_affinity_eV": 4.0}, "film": {"formula": "Ni3S2", "space_group": "R32", "lattice_lengths_A": [5.659, 5.659, 7.032], "face": "(10-11)", "cells_in_the_ending": 1, "outer_planes_before_relaxing": "NiS, Ni at 1.0 Å, NiS at 2.0 Å", "note": "The lattice lengths are the unstrained crystal's, and the bare levels the strained film's.", "bare_work_function_eV": 4.7}, "fit": "8 cells of Ni₃S₂(10-11) on 3 of Sb₂S₃(100), with [1-210] along [001], in 129.2 Å² and 240 atoms; the film is strained by +0.8% and −0.9% in the plane and +0.2% along its normal", "values": {"electron_barrier_eV": 0.5, "hole_barrier_eV": 1.29, "work_of_separation_J_per_m2": 0.45, "shortest_distance_across_A": 2.23, "interface_dipole_eV": 0.2}, "standard_errors": {}, "definitions": {"electron_barrier_eV": "The substrate's conduction edge less the Fermi level.", "hole_barrier_eV": "The Fermi level less the substrate's valence edge.", "work_of_separation_J_per_m2": "The energy to part the interface into two relaxed slabs, with the film still strained.", "shortest_distance_across_A": "The shortest distance between an atom of the substrate and one of the film.", "interface_dipole_eV": "How far joining raises the film's levels against the substrate's, from where a common vacuum level puts them."}, "search": ["the learned potential PET-MAD, with D3's dispersion, relaxed 32 placings, and has a work of separation of 0.55 J/m² for this one", "Sb₂S₃ ends, before relaxing and in one cell of its face, in S, SbS at 0.8 Å, SbS at 1.9 Å, SbS at 2.8 Å", "Ni₃S₂ ends, before relaxing and in one cell of its face, in NiS, Ni at 1.0 Å, NiS at 2.0 Å", "Ni₃S₂ is chiral, and the search may have laid it in either hand"], "other_endings": [], "bonding": "shortest distance across 2.23 Å (Ni–S, the film's atom first); contacts within 1.17 times their covalent radii and 0.7 Å of both atoms' shortest: Ni–S 2.3 per nm² at 2.23–2.37 Å, Ni–Sb 0.8 per nm² at 2.67 Å", "structure": {"cell_A": [[0.0, 11.22, 0.0], [-11.517, 0.0, 0.0], [0.0, 0.0, 48.0]], "symbols": "S Sb S S Sb Sb S S Sb S S Sb S S Sb Sb S S Sb S S Sb S S Sb Sb S S Sb S S Sb S S Sb Sb S S Sb S S Sb S S Sb Sb S S Sb S S Sb S S Sb Sb S S Sb S S Sb S S Sb Sb S S Sb S S Sb S S Sb Sb S S Sb S S Sb S S Sb Sb S S Sb S S Sb S S Sb Sb S S Sb S S Sb S S Sb Sb S S Sb S S Sb S S Sb Sb S S Sb S Ni S Ni S Ni Ni S Ni S Ni Ni S Ni S Ni Ni S Ni S Ni Ni S Ni S Ni Ni S Ni S Ni Ni S Ni S Ni Ni S Ni S Ni Ni S Ni S Ni Ni S Ni S Ni Ni S Ni S Ni Ni S Ni S Ni Ni S Ni S Ni Ni S Ni S Ni Ni S Ni S Ni Ni S Ni S Ni Ni S Ni S Ni Ni S Ni S Ni Ni S Ni S Ni Ni S Ni S Ni Ni S Ni S Ni Ni S Ni S Ni Ni S Ni S Ni Ni S Ni S Ni", "substrate_atoms": 120, "positions_from_the_learned_potential_A": [[-6.73, 2.08, 7.01], [-4.81, 0.43, 7.7], [-4.81, 4.95, 7.75], [-6.72, 9.77, 8.83], [-6.73, 3.83, 8.94], [-4.8, 7.6, 9.69], [-4.8, 1.31, 9.97], [-6.72, 6.25, 10.72], [-6.73, 10.8, 11.07], [-4.8, 9.02, 11.74], [-6.72, 3.47, 12.74], [-4.8, 5.22, 13.4], [-4.8, 0.68, 13.67], [-6.72, 6.98, 14.52], [-6.72, 1.95, 14.76], [-4.8, 9.27, 15.42], [-4.8, 4.24, 15.66], [-6.72, 10.54, 16.51], [-6.72, 6.0, 16.78], [-4.8, 7.75, 17.43], [-6.72, 2.14, 18.46], [-4.8, 0.39, 19.12], [-4.8, 4.93, 19.39], [-6.72, 9.85, 20.24], [-6.72, 3.66, 20.48], [-4.8, 7.56, 21.14], [-4.8, 1.37, 21.38], [-6.72, 6.29, 22.23], [-6.72, 10.83, 22.5], [-4.8, 9.08, 23.16], [-6.64, 3.41, 24.22], [-4.71, 5.27, 24.81], [-4.77, 0.64, 25.28], [-6.68, 6.91, 25.7], [-6.72, 1.97, 26.28], [-4.74, 9.59, 26.89], [-4.68, 4.2, 27.11], [-6.79, 10.5, 27.94], [-6.77, 5.91, 27.94], [-4.98, 7.59, 28.73], [-2.89, 2.08, 7.01], [-0.97, 0.43, 7.7], [-0.97, 4.95, 7.75], [-2.88, 9.77, 8.83], [-2.89, 3.83, 8.94], [-0.96, 7.6, 9.69], [-0.96, 1.31, 9.97], [-2.88, 6.25, 10.72], [-2.89, 10.8, 11.07], [-0.97, 9.02, 11.74], [-2.88, 3.47, 12.74], [-0.96, 5.22, 13.4], [-0.96, 0.68, 13.67], [-2.88, 6.98, 14.52], [-2.88, 1.95, 14.76], [-0.96, 9.27, 15.42], [-0.96, 4.24, 15.66], [-2.88, 10.54, 16.51], [-2.88, 6.0, 16.78], [-0.96, 7.75, 17.43], [-2.88, 2.14, 18.46], [-0.96, 0.39, 19.12], [-0.96, 4.93, 19.39], [-2.88, 9.85, 20.24], [-2.88, 3.66, 20.48], [-0.96, 7.56, 21.14], [-0.96, 1.37, 21.38], [-2.88, 6.29, 22.23], [-2.88, 10.83, 22.5], [-0.96, 9.08, 23.16], [-2.85, 3.38, 24.18], [-0.98, 5.29, 24.87], [-0.96, 0.65, 25.28], [-2.87, 6.92, 26.03], [-2.83, 2.11, 26.27], [-0.94, 9.6, 27.04], [-1.0, 4.21, 27.16], [-2.93, 10.7, 28.39], [-2.91, 5.89, 28.35], [-0.85, 7.77, 28.85], [-10.57, 2.08, 7.01], [-8.65, 0.43, 7.7], [-8.65, 4.95, 7.75], [-10.56, 9.77, 8.83], [-10.56, 3.83, 8.94], [-8.64, 7.6, 9.69], [-8.64, 1.31, 9.97], [-10.56, 6.25, 10.72], [-10.57, 10.8, 11.07], [-8.64, 9.02, 11.74], [-10.56, 3.47, 12.74], [-8.64, 5.22, 13.4], [-8.64, 0.68, 13.67], [-10.56, 6.98, 14.52], [-10.56, 1.95, 14.76], [-8.64, 9.27, 15.42], [-8.64, 4.24, 15.66], [-10.56, 10.54, 16.51], [-10.56, 6.0, 16.78], [-8.64, 7.75, 17.43], [-10.56, 2.14, 18.46], [-8.64, 0.39, 19.12], [-8.64, 4.93, 19.39], [-10.56, 9.85, 20.24], [-10.56, 3.66, 20.48], [-8.64, 7.56, 21.14], [-8.64, 1.37, 21.38], [-10.56, 6.29, 22.23], [-10.56, 10.83, 22.5], [-8.64, 9.08, 23.16], [-10.63, 3.41, 24.18], [-8.63, 5.15, 24.69], [-8.62, 0.73, 25.16], [-10.59, 6.92, 25.84], [-10.55, 2.03, 26.26], [-8.65, 9.43, 26.62], [-8.71, 4.16, 26.99], [-10.39, 10.56, 28.08], [-10.5, 6.01, 28.13], [-8.55, 7.63, 28.5], [-7.38, 10.61, 40.85], [-6.52, 8.62, 40.99], [-8.03, 7.27, 39.99], [-9.51, 8.65, 38.96], [-5.94, 7.96, 38.9], [-7.3, 10.76, 36.96], [-6.57, 8.67, 36.92], [-8.02, 7.3, 35.94], [-9.46, 8.67, 34.95], [-5.86, 7.96, 34.91], [-7.19, 10.77, 32.96], [-6.46, 8.65, 32.85], [-7.95, 7.3, 31.9], [-9.48, 8.71, 31.02], [-8.66, 10.7, 30.98], [-10.25, 7.8, 40.85], [-9.4, 5.81, 40.99], [-10.91, 4.46, 39.99], [-0.87, 5.85, 38.96], [-8.82, 5.16, 38.9], [-10.18, 7.95, 36.96], [-9.45, 5.86, 36.92], [-10.89, 4.49, 35.94], [-0.83, 5.85, 34.96], [-8.73, 5.15, 34.92], [-10.14, 7.96, 32.96], [-9.38, 5.86, 32.92], [-10.82, 4.44, 31.94], [-0.79, 5.76, 31.05], [-0.05, 7.87, 30.91], [-7.38, 5.0, 40.85], [-6.52, 3.01, 40.99], [-8.03, 1.66, 39.99], [-9.51, 3.04, 38.96], [-5.94, 2.35, 38.9], [-7.3, 5.15, 36.96], [-6.57, 3.06, 36.92], [-8.02, 1.69, 35.94], [-9.46, 3.05, 34.96], [-5.84, 2.34, 34.9], [-7.2, 5.14, 33.0], [-6.48, 3.05, 32.89], [-7.97, 1.7, 31.88], [-9.46, 3.03, 30.87], [-8.67, 5.05, 31.01], [-10.25, 2.19, 40.85], [-9.4, 0.2, 40.99], [-10.91, 10.07, 39.99], [-0.87, 0.24, 38.96], [-8.82, 10.77, 38.9], [-10.18, 2.34, 36.96], [-9.45, 0.25, 36.92], [-10.89, 10.1, 35.94], [-0.84, 0.24, 34.93], [-8.72, 10.75, 34.91], [-10.07, 2.34, 32.98], [-9.37, 0.26, 32.92], [-10.87, 10.13, 31.92], [-0.77, 0.27, 30.88], [-11.5, 2.26, 30.97], [-1.62, 10.61, 40.85], [-0.77, 8.62, 40.99], [-2.27, 7.27, 39.99], [-3.75, 8.65, 38.96], [-0.18, 7.96, 38.9], [-1.54, 10.76, 36.96], [-0.81, 8.67, 36.92], [-2.26, 7.3, 35.94], [-3.7, 8.68, 34.97], [-0.1, 7.95, 34.92], [-1.51, 10.78, 32.87], [-0.75, 8.66, 32.93], [-2.19, 7.23, 31.97], [-3.58, 8.7, 31.11], [-2.83, 10.69, 30.68], [-4.5, 7.8, 40.85], [-3.65, 5.81, 40.99], [-5.15, 4.46, 39.99], [-6.63, 5.85, 38.96], [-3.06, 5.16, 38.9], [-4.42, 7.95, 36.96], [-3.69, 5.86, 36.92], [-5.14, 4.49, 35.94], [-6.58, 5.87, 34.97], [-2.98, 5.14, 34.92], [-4.34, 7.95, 33.0], [-3.64, 5.82, 32.9], [-5.07, 4.47, 31.85], [-6.61, 5.81, 30.97], [-5.59, 7.82, 30.85], [-1.62, 5.0, 40.85], [-0.77, 3.01, 40.99], [-2.27, 1.66, 39.99], [-3.75, 3.04, 38.96], [-0.18, 2.35, 38.9], [-1.54, 5.15, 36.96], [-0.81, 3.06, 36.92], [-2.26, 1.69, 35.94], [-3.7, 3.05, 34.95], [-0.09, 2.33, 34.91], [-1.48, 5.08, 33.0], [-0.75, 3.0, 32.9], [-2.23, 1.7, 31.79], [-3.73, 3.03, 30.82], [-2.86, 5.05, 30.86], [-4.5, 2.19, 40.85], [-3.65, 0.2, 40.99], [-5.15, 10.07, 39.99], [-6.63, 0.24, 38.96], [-3.06, 10.77, 38.9], [-4.42, 2.34, 36.96], [-3.69, 0.25, 36.92], [-5.14, 10.1, 35.94], [-6.57, 0.25, 34.95], [-2.97, 10.77, 34.89], [-4.31, 2.36, 32.94], [-3.61, 0.27, 32.84], [-5.06, 10.12, 31.85], [-6.59, 0.25, 30.93], [-5.77, 2.24, 30.96]], "relaxed_positions_A": [[-6.73, 2.08, 7.01], [-4.81, 0.43, 7.7], [-4.81, 4.95, 7.75], [-6.72, 9.77, 8.83], [-6.73, 3.83, 8.94], [-4.8, 7.6, 9.69], [-4.8, 1.31, 9.97], [-6.72, 6.25, 10.72], [-6.73, 10.8, 11.07], [-4.8, 9.02, 11.74], [-6.72, 3.47, 12.74], [-4.8, 5.22, 13.4], [-4.8, 0.68, 13.67], [-6.72, 6.98, 14.52], [-6.72, 1.95, 14.76], [-4.8, 9.27, 15.42], [-4.8, 4.24, 15.66], [-6.72, 10.54, 16.51], [-6.72, 6.0, 16.78], [-4.8, 7.75, 17.43], [-6.72, 2.14, 18.46], [-4.8, 0.39, 19.12], [-4.8, 4.93, 19.39], [-6.72, 9.85, 20.24], [-6.72, 3.66, 20.48], [-4.8, 7.56, 21.14], [-4.8, 1.37, 21.38], [-6.72, 6.29, 22.23], [-6.72, 10.83, 22.5], [-4.8, 9.08, 23.16], [-6.66, 3.42, 24.17], [-4.72, 5.28, 24.81], [-4.78, 0.65, 25.22], [-6.7, 6.92, 25.68], [-6.73, 1.97, 26.21], [-4.73, 9.57, 26.89], [-4.72, 4.21, 27.08], [-6.8, 10.54, 27.87], [-6.79, 5.94, 27.94], [-5.02, 7.64, 28.73], [-2.89, 2.08, 7.01], [-0.97, 0.43, 7.7], [-0.97, 4.95, 7.75], [-2.88, 9.77, 8.83], [-2.89, 3.83, 8.94], [-0.96, 7.6, 9.69], [-0.96, 1.31, 9.97], [-2.88, 6.25, 10.72], [-2.89, 10.8, 11.07], [-0.97, 9.02, 11.74], [-2.88, 3.47, 12.74], [-0.96, 5.22, 13.4], [-0.96, 0.68, 13.67], [-2.88, 6.98, 14.52], [-2.88, 1.95, 14.76], [-0.96, 9.27, 15.42], [-0.96, 4.24, 15.66], [-2.88, 10.54, 16.51], [-2.88, 6.0, 16.78], [-0.96, 7.75, 17.43], [-2.88, 2.14, 18.46], [-0.96, 0.39, 19.12], [-0.96, 4.93, 19.39], [-2.88, 9.85, 20.24], [-2.88, 3.66, 20.48], [-0.96, 7.56, 21.14], [-0.96, 1.37, 21.38], [-2.88, 6.29, 22.23], [-2.88, 10.83, 22.5], [-0.96, 9.08, 23.16], [-2.86, 3.4, 24.17], [-1.0, 5.3, 24.89], [-0.98, 0.65, 25.23], [-2.88, 6.94, 26.0], [-2.85, 2.09, 26.24], [-0.99, 9.57, 27.02], [-1.01, 4.22, 27.15], [-2.94, 10.69, 28.4], [-2.94, 5.93, 28.37], [-0.84, 7.79, 28.87], [-10.57, 2.08, 7.01], [-8.65, 0.43, 7.7], [-8.65, 4.95, 7.75], [-10.56, 9.77, 8.83], [-10.56, 3.83, 8.94], [-8.64, 7.6, 9.69], [-8.64, 1.31, 9.97], [-10.56, 6.25, 10.72], [-10.57, 10.8, 11.07], [-8.64, 9.02, 11.74], [-10.56, 3.47, 12.74], [-8.64, 5.22, 13.4], [-8.64, 0.68, 13.67], [-10.56, 6.98, 14.52], [-10.56, 1.95, 14.76], [-8.64, 9.27, 15.42], [-8.64, 4.24, 15.66], [-10.56, 10.54, 16.51], [-10.56, 6.0, 16.78], [-8.64, 7.75, 17.43], [-10.56, 2.14, 18.46], [-8.64, 0.39, 19.12], [-8.64, 4.93, 19.39], [-10.56, 9.85, 20.24], [-10.56, 3.66, 20.48], [-8.64, 7.56, 21.14], [-8.64, 1.37, 21.38], [-10.56, 6.29, 22.23], [-10.56, 10.83, 22.5], [-8.64, 9.08, 23.16], [-10.64, 3.42, 24.15], [-8.65, 5.14, 24.69], [-8.64, 0.73, 25.09], [-10.59, 6.93, 25.85], [-10.56, 2.01, 26.21], [-8.67, 9.41, 26.61], [-8.71, 4.16, 26.97], [-10.43, 10.57, 28.02], [-10.5, 6.05, 28.16], [-8.55, 7.69, 28.5], [-7.35, 10.6, 40.88], [-6.5, 8.61, 41.02], [-8.0, 7.26, 40.02], [-9.48, 8.64, 38.99], [-5.91, 7.95, 38.93], [-7.27, 10.75, 36.99], [-6.54, 8.66, 36.95], [-7.99, 7.29, 35.97], [-9.44, 8.66, 34.98], [-5.84, 7.95, 34.94], [-7.19, 10.75, 32.99], [-6.46, 8.63, 32.87], [-7.96, 7.29, 31.93], [-9.48, 8.7, 31.04], [-8.65, 10.69, 31.03], [-10.23, 7.79, 40.88], [-9.38, 5.8, 41.02], [-10.88, 4.45, 40.02], [-0.84, 5.84, 38.99], [-8.79, 5.15, 38.93], [-10.15, 7.94, 36.99], [-9.42, 5.85, 36.95], [-10.87, 4.48, 35.97], [-0.81, 5.85, 34.99], [-8.71, 5.14, 34.95], [-10.13, 7.97, 33.0], [-9.39, 5.86, 32.95], [-10.83, 4.43, 31.99], [-0.79, 5.75, 31.06], [-0.04, 7.88, 30.95], [-7.35, 4.99, 40.88], [-6.5, 3.0, 41.02], [-8.0, 1.65, 40.02], [-9.48, 3.03, 38.99], [-5.91, 2.34, 38.93], [-7.27, 5.14, 36.99], [-6.54, 3.05, 36.95], [-7.99, 1.68, 35.97], [-9.43, 3.05, 34.98], [-5.82, 2.33, 34.93], [-7.2, 5.13, 33.03], [-6.49, 3.04, 32.93], [-7.96, 1.69, 31.91], [-9.45, 3.02, 30.88], [-8.67, 5.03, 31.04], [-10.23, 2.18, 40.88], [-9.38, 0.19, 41.02], [-10.88, 10.06, 40.02], [-0.84, 0.23, 38.99], [-8.79, 10.76, 38.93], [-10.15, 2.33, 36.99], [-9.42, 0.24, 36.95], [-10.87, 10.09, 35.97], [-0.82, 0.23, 34.96], [-8.7, 10.75, 34.94], [-10.07, 2.33, 33.01], [-9.37, 0.25, 32.95], [-10.87, 10.14, 31.95], [-0.77, 0.26, 30.89], [-11.48, 2.24, 31.01], [-1.59, 10.6, 40.88], [-0.74, 8.61, 41.02], [-2.25, 7.26, 40.02], [-3.72, 8.64, 38.99], [-0.15, 7.95, 38.93], [-1.51, 10.75, 36.99], [-0.79, 8.66, 36.95], [-2.23, 7.29, 35.97], [-3.68, 8.67, 34.99], [-0.08, 7.95, 34.95], [-1.5, 10.77, 32.92], [-0.74, 8.66, 32.95], [-2.18, 7.23, 32.0], [-3.58, 8.68, 31.11], [-2.85, 10.7, 30.76], [-4.47, 7.79, 40.88], [-3.62, 5.8, 41.02], [-5.13, 4.45, 40.02], [-6.6, 5.84, 38.99], [-3.03, 5.15, 38.93], [-4.39, 7.94, 36.99], [-3.66, 5.85, 36.95], [-5.11, 4.48, 35.97], [-6.55, 5.86, 34.99], [-2.97, 5.13, 34.95], [-4.33, 7.94, 33.02], [-3.63, 5.81, 32.93], [-5.07, 4.47, 31.88], [-6.63, 5.79, 30.99], [-5.6, 7.81, 30.87], [-1.59, 4.99, 40.88], [-0.74, 3.0, 41.02], [-2.25, 1.65, 40.02], [-3.72, 3.03, 38.99], [-0.15, 2.34, 38.93], [-1.51, 5.14, 36.99], [-0.79, 3.05, 36.95], [-2.23, 1.68, 35.97], [-3.68, 3.04, 34.97], [-0.07, 2.32, 34.94], [-1.47, 5.08, 33.04], [-0.75, 3.0, 32.94], [-2.21, 1.7, 31.83], [-3.72, 3.02, 30.82], [-2.85, 5.04, 30.88], [-4.47, 2.18, 40.88], [-3.62, 0.19, 41.02], [-5.13, 10.06, 40.02], [-6.6, 0.23, 38.99], [-3.03, 10.76, 38.93], [-4.39, 2.33, 36.99], [-3.66, 0.24, 36.95], [-5.11, 10.09, 35.97], [-6.55, 0.24, 34.98], [-2.96, 10.76, 34.91], [-4.31, 2.35, 32.97], [-3.6, 0.25, 32.86], [-5.07, 10.11, 31.87], [-6.59, 0.23, 30.93], [-5.75, 2.23, 31.0]], "largest_force_eV_per_A": 0.015}, "run_times": ["structure search with the learned potential PET-MAD and D3 (240 atoms): 518 s on 16 vCPUs (AMD EPYC).", "r²SCAN+rVV10 potentials and edges of a bulk crystal in our DFT code (20 atoms): 6 s on 16 vCPUs (AMD EPYC).", "HSE06 band edges of a bulk crystal in our DFT code (20 atoms): 18 s on 16 vCPUs (AMD EPYC).", "r²SCAN+rVV10 relaxation of a slab in our DFT code, 3 runs (120 to 240 atoms): 108 to 977 s each on 16 vCPUs (AMD EPYC, Intel Xeon).", "r²SCAN+rVV10 single point of a slab in our DFT code (240 atoms): 1,079 s on 60 vCPUs (AMD EPYC).", "r²SCAN+rVV10 single point of a slab in our DFT code, 2 runs (120 atoms): 266 to 270 s each on 16 vCPUs (Intel Xeon)."]}